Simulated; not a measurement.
{"formula": "Sc4Ni7Ge6", "space_group": "Im-3m", "property": "plasma frequency and Fermi velocity", "method": {"name": "r²SCAN", "program": "The DFT code and BoltzTraP2 26.3.1", "known_error": "In our tests on 28 metals, its plasma frequencies missed the measured ones by 13% in the median and were mostly too high, most of all in the magnets Fe and FeSn, at 1.7 and 2.6 times the measured."}, "notes": ["BoltzTraP2 interpolated the bands from 220 irreducible k-points. The sums over the Fermi surface are at 300 K, without spin–orbit coupling. The plasma frequency is Drude's, unscreened. All electrons are taken to have one mean free path λ, which isn't calculated. Correlations that make electrons heavier are left out."], "structure": {"cell": {"a": 7.867}, "sites": [["Sc", "8c", 0.25, 0.25, 0.25], ["Ni", "2a", 0, 0, 0], ["Ni", "12d", 0.25, 0, 0.5], ["Ge", "12e", 0.3196, 0, 0]], "relaxed_in": "r²SCAN", "starting_structure": "a guess, made by putting other elements into another crystal's structure, and relaxing or resizing it with learned potentials"}, "values": {"plasma_frequency_eV": 2.25, "rms_fermi_velocity_1e5_m_per_s": 2.02, "resistivity_times_mean_free_path_1e-16_ohm_m2": 21.6}, "ground_state": {"method": "r²SCAN", "program": "dft", "energy_above_hull_meV_per_atom": 26, "magnetic_order": "none"}, "notes_on_the_results": {"notes": ["On their own k-mesh, these sums have 0.68 states per eV and atom at the Fermi level."]}, "run_times": {"this_property": ["r²SCAN single point with band energies (17 atoms, 6×6×6 k-mesh, bands at 20 k-points): 16 s on 4 vCPUs (AMD EPYC).", "r²SCAN single point with band energies, 6 runs (17 atoms, 6×6×6 k-mesh): from 11 s (bands at 47 k-points) to 37 s (bands at 320 k-points) on 16 vCPUs (AMD EPYC), summing to 2.4 min.", "BoltzTraP2, band interpolation and Boltzmann transport, 4 runs (17 atoms, 6 bands): from 3 s (20 irreducible k-points) to 5 s (220 irreducible k-points) on 4 vCPUs (AMD EPYC), summing to 16 s.", "Together these used 40 vCPU-minutes."]}}